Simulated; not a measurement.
{"material": "Pm-3m CuAu₃(100) on I4₁/a BaWO₄(001)", "family": "metals on semiconductors and insulators", "design": {"substrate": "BaWO4", "film": "CuAu3", "fit": 1}, "method": "One abrupt interface between two stoichiometric slabs in vacuum, at 0 K, with the film strained to the substrate. Indices are on the axes of each space group's standard setting. Each crystal was relaxed beforehand in r²SCAN+rVV10 in VASP. The learned potential PET-MAD ranked its faces and endings, and with D3 chose the arrangement, and but for magnetic metals and some other magnets set the film's thinning and inner displacements and each slab's far face, which DFT holds as they are. r²SCAN+rVV10 in our DFT code (PAW, 480 eV, dipole correction) relaxed up to 6 Å on each side of the interface, and the same atoms of each slab alone, for up to three pairs of endings. The values are those of the pair with the highest work of separation less the cost of its two cuts, which is the potential's less what the bare slabs gain in DFT. Band edges are those of the unstrained bulk crystals in HSE06, plus any spin–orbit shift from r²SCAN in VASP, lined up by the atoms' potentials in each slab's middle, and followed to the interface along any field there.", "check_against_measurements": {"summary": "The barriers were compared with published measurements on 249 pairs, whatever face was measured and with a pair's two barriers related by its measured gap, and were 0.45 eV off for electrons and 0.53 for holes (root mean square), with the largest misses on wide gaps. Their differences between two substrates under one metal beat predicting none, though for electrons only narrowly without the gaps of over 5 eV, but those between two metals on one substrate didn't: they were 0.44 eV off against 0.38, though 70% of those measured at 0.2 eV or more had the right sign. The works were compared with those of 62 pairs, mostly from liquid drops on ceramics or glass and then raised by 28% (the median by which the solid metals' calculated surface energies exceed their liquids' measured surface tensions), and were 0.76 J/m² too high on average, most of all on nitrides, SiC and diamond, and their differences were worse than predicting none (1.04 against 0.54 J/m²). The dipole is unchecked. Where two metals' barriers were calculated to differ by 0.65 eV or more, the measured difference was typically a third of that, so a ranking of metals is the calculation's, and may not hold in real contacts. The 25 electron barriers that were calculated at 0.6 eV or less, with 1.5 eV or more for holes, were 0.5 eV too low on average. About a fifth of the library was added after this comparison: most of its magnets, ordered alloys and semimetals, every crystal of over 24 atoms, and those with Pr, Nd or a noble gas. Eleven electron barriers with those metals, seven of them Cr's, were then 0.77 eV off, or 0.43 without Cr on BN, which was 2.2 eV too low. Three more were stopped unfinished.", "properties": {"electron barrier": {"bar": "missed, with an error in a change of substrate of 0.63 eV, against a bar of 0.40 and 1.31 for predicting no change", "least_change_taken_as_resolved": "0.65 eV"}, "hole barrier": {"bar": "missed, with an error in a change of substrate of 0.80 eV, against a bar of 0.40 and 1.71 for predicting no change", "least_change_taken_as_resolved": "0.8 eV"}}, "failed": {"a barrier's change between two metals on one substrate": "an error of 0.44 eV, against a bar of 0.40 and 0.38 for predicting no change", "work of separation": "an error in a change of 1.04 J/m², against a bar of 0.45 and 0.54 for predicting no change"}}, "known_limit": "Against measurements of liquid metals on crystals with a gap, this method's works of separation did worse than predicting no change. They are those of ideal, clean faces, and can be many times the measured ones, above all on diamond, SiC and nitrides. Our DFT code often warns that a k-mesh, which is shifted off Γ, lacks the crystal's symmetry. For 107 bulk crystals with that warning, the HSE06 gaps were within 0.1 eV of VASP's. Its effect on the slabs is untested.", "warnings": ["Nothing tests how far the two crystals would react in time, or whether this interface could be grown. Other faces, endings or oxygen contents can give very different values."], "substrate": {"formula": "BaWO4", "space_group": "I4_1/a", "lattice_lengths_A": [5.609, 5.609, 12.56], "face": "(001)", "cells_in_the_ending": 1, "outer_planes_before_relaxing": "O₂, BaW at 1.0 Å, O₂ at 2.0 Å", "on_the_relaxed_bare_face": "each element's outermost atom lies at a depth of 0.0 Å for O, 0.9 Å for Ba and 1.0 Å for W", "hse06_gap_eV": 6.22, "r2scan_rvv10_gap_without_spin_orbit_coupling_eV": 5.19, "spin_orbit_coupling_included": true, "bare_ionisation_energy_eV": 8.03, "bare_electron_affinity_eV": 1.81}, "film": {"formula": "CuAu3", "space_group": "Pm-3m", "lattice_lengths_A": [3.999, 3.999, 3.999], "face": "(100)", "cells_in_the_ending": 1, "outer_planes_before_relaxing": "CuAu, Au₂ at 2.0 Å", "on_the_relaxed_bare_face": "each element's outermost atom lies at a depth of 0.0 Å for Au and 0.2 Å for Cu", "note": "The lattice lengths are the unstrained crystal's, and the bare levels the strained film's.", "bare_work_function_eV": 4.95}, "fit": "2 cells of CuAu₃(100) on 1 of BaWO₄(001), with [01-1] along [100], in 31.5 Å² and 60 atoms; the film is strained by −0.8% and −0.8% in the plane and +1.4% along its normal", "values": {"electron_barrier_eV": 2.03, "hole_barrier_eV": 4.18, "work_of_separation_J_per_m2": 0.82, "shortest_distance_across_A": 2.1, "interface_dipole_eV": 1.11}, "standard_errors": {}, "definitions": {"electron_barrier_eV": "The substrate's conduction edge less the Fermi level.", "hole_barrier_eV": "The Fermi level less the substrate's valence edge.", "work_of_separation_J_per_m2": "The energy to part the interface into two relaxed slabs, with the film still strained.", "shortest_distance_across_A": "The shortest distance between an atom of the substrate and one of the film.", "interface_dipole_eV": "How far joining raises the film's levels against the substrate's, from where a common vacuum level puts them."}, "search": ["the learned potential PET-MAD, with D3's dispersion, relaxed 32 placings of 2 pairs of endings, and has a work of separation of 0.91 J/m² for this one", "BaWO₄ ends, before relaxing and in one cell of its face, in O₂, BaW at 1.0 Å, O₂ at 2.0 Å", "CuAu₃ ends, before relaxing and in one cell of its face, in CuAu, Au₂ at 2.0 Å"], "other_endings": ["in the same DFT with CuAu₃ ending in Au₂, CuAu at 2.0 Å, which ranks 0.30 J/m² behind: electron barrier 2.51 eV, hole barrier 3.70 eV, dipole +0.71 eV and work of separation 0.53 J/m², with a bare work function of 5.04 eV for CuAu₃ and Au–O nearest across (its joined cell's furthest atom, of O, moved 0.17 Å)"], "bonding": "shortest distance across 2.10 Å (Cu–O, the film's atom first); contacts within 1.17 times their covalent radii and 0.7 Å of both atoms' shortest: Cu–O 6.4 per nm² at 2.10 Å, Au–Ba 6.4 per nm² at 3.44 Å", "structure": {"cell_A": [[5.609, 0.0, 0.0], [0.0, 5.609, 0.0], [0.0, 0.0, 43.2]], "symbols": "O O Ba W O O O O Ba W O O O O Ba W O O O O Ba W O O O O Ba W O O O O Ba W O O Au Au Cu Au Au Au Cu Au Au Au Cu Au Au Au Cu Au Au Au Cu Au Au Au Cu Au", "substrate_atoms": 36, "positions_from_the_learned_potential_A": [[1.21, 3.6, 6.79], [4.38, 2.01, 6.79], [2.81, 5.61, 7.71], [5.61, 2.8, 7.79], [4.8, 4.11, 8.74], [0.81, 1.49, 8.73], [3.53, 1.51, 9.86], [2.08, 4.1, 9.86], [0.0, 0.0, 10.85], [2.81, 2.8, 10.85], [1.51, 2.09, 11.85], [4.1, 3.52, 11.85], [4.1, 0.72, 12.99], [1.51, 4.89, 12.99], [0.0, 2.8, 13.99], [2.8, 0.0, 13.99], [2.09, 1.3, 14.99], [3.52, 4.31, 14.99], [0.72, 4.31, 16.13], [4.89, 1.3, 16.13], [2.8, 2.8, 17.13], [0.0, 0.0, 17.13], [4.31, 4.89, 18.13], [1.3, 0.72, 18.13], [1.3, 3.52, 19.27], [4.31, 2.09, 19.27], [2.8, 0.0, 20.22], [5.61, 2.8, 20.26], [4.88, 4.09, 21.26], [0.73, 1.52, 21.27], [3.58, 1.53, 22.4], [2.04, 4.09, 22.41], [0.0, 0.0, 23.36], [2.81, 2.8, 23.37], [1.56, 2.01, 24.38], [4.07, 3.59, 24.38], [0.02, 2.79, 36.41], [2.82, 2.8, 36.41], [4.22, 4.2, 34.44], [4.22, 1.39, 34.4], [0.01, 2.8, 32.39], [2.82, 2.8, 32.39], [4.22, 4.2, 30.35], [4.22, 1.43, 30.38], [0.02, 2.8, 28.28], [2.82, 2.8, 28.28], [4.22, 4.15, 26.36], [4.26, 1.22, 26.3], [2.82, 5.6, 36.41], [0.02, 5.6, 36.41], [1.42, 1.4, 34.44], [1.42, 4.2, 34.4], [2.82, 5.6, 32.39], [0.01, 5.6, 32.39], [1.42, 1.4, 30.35], [1.42, 4.17, 30.38], [2.82, 5.6, 28.39], [0.01, 5.6, 28.42], [1.42, 1.44, 26.36], [1.38, 4.37, 26.3]], "relaxed_positions_A": [[1.21, 3.6, 6.79], [4.38, 2.01, 6.79], [2.81, 5.61, 7.71], [5.61, 2.8, 7.79], [4.8, 4.11, 8.74], [0.81, 1.49, 8.73], [3.53, 1.51, 9.86], [2.08, 4.1, 9.86], [0.0, 0.0, 10.85], [2.81, 2.8, 10.85], [1.51, 2.09, 11.85], [4.1, 3.52, 11.85], [4.1, 0.72, 12.99], [1.51, 4.89, 12.99], [0.0, 2.8, 13.99], [2.8, 0.0, 13.99], [2.09, 1.3, 14.99], [3.52, 4.31, 14.99], [0.72, 4.31, 16.13], [4.89, 1.3, 16.13], [2.8, 2.8, 17.13], [0.0, 0.0, 17.13], [4.31, 4.89, 18.13], [1.3, 0.72, 18.13], [1.3, 3.52, 19.27], [4.31, 2.09, 19.27], [2.81, -0.0, 20.26], [5.61, 2.8, 20.27], [4.88, 4.09, 21.26], [0.73, 1.51, 21.26], [3.6, 1.53, 22.36], [2.02, 4.08, 22.37], [0.0, 0.0, 23.41], [2.81, 2.8, 23.35], [1.58, 2.0, 24.36], [4.05, 3.6, 24.36], [0.02, 2.8, 36.42], [2.82, 2.8, 36.42], [4.22, 4.2, 34.45], [4.22, 1.39, 34.41], [0.01, 2.8, 32.4], [2.82, 2.8, 32.4], [4.22, 4.2, 30.36], [4.21, 1.44, 30.4], [0.01, 2.8, 28.3], [2.82, 2.8, 28.29], [4.19, 4.13, 26.38], [4.26, 1.2, 26.33], [2.82, 5.6, 36.42], [0.02, 5.6, 36.42], [1.42, 1.4, 34.45], [1.42, 4.2, 34.41], [2.82, 5.6, 32.4], [0.01, 5.6, 32.4], [1.41, 1.4, 30.36], [1.42, 4.16, 30.4], [2.82, 5.6, 28.42], [0.01, 5.6, 28.46], [1.44, 1.47, 26.38], [1.37, 4.4, 26.33]], "largest_force_eV_per_A": 0.063}, "run_times": ["structure search with the learned potential PET-MAD and D3 (60 atoms): 164 s on 16 vCPUs (Intel Xeon).", "r²SCAN+rVV10 potentials and edges of a bulk crystal in our DFT code (12 atoms): 6 s on 16 vCPUs (AMD EPYC).", "HSE06 band edges of a bulk crystal in our DFT code (12 atoms): 25 s on 16 vCPUs (Intel Xeon).", "r²SCAN+rVV10 relaxation of a slab in our DFT code, 5 runs (24 to 60 atoms): 61 to 428 s each on 16 vCPUs (AMD EPYC, Intel Xeon).", "r²SCAN+rVV10 single point of a slab in our DFT code, 5 runs (24 to 60 atoms): 21 to 261 s each on 16 vCPUs (AMD EPYC, Intel Xeon)."]}